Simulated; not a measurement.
{"material": "P6₃/mmc MoS₂(0001) on P4₂/mnm GeO₂(110)", "family": "junctions of semiconductors and insulators", "design": {"substrate": "GeO2", "film": "MoS2", "fit": 1}, "method": "One abrupt interface between two stoichiometric slabs in vacuum, at 0 K, with the film strained to the substrate. Indices are on the axes of each space group's standard setting. Each crystal was relaxed beforehand in r²SCAN+rVV10 in VASP. The learned potential PET-MAD ranked its faces and endings, and with D3 chose the arrangement, and but for magnetic metals and some other magnets set the film's thinning and inner displacements and each slab's far face, which DFT holds as they are. r²SCAN+rVV10 in our DFT code (PAW, 480 eV, dipole correction) relaxed up to 6 Å on each side of the interface, and the same atoms of each slab alone, for up to three pairs of endings. The values are those of the pair with the highest work of separation less the cost of its two cuts, which is the potential's less what the bare slabs gain in DFT. Band edges are those of the unstrained bulk crystals in HSE06, plus any spin–orbit shift from r²SCAN in VASP, lined up by the atoms' potentials in each slab's middle, and followed to the interface along any field there.", "check_against_measurements": {"summary": "The valence offsets were compared with published measurements on 103 pairs, whatever face was measured, and the conduction offsets on 40, many of them derived from measured gaps. They were 0.91 and 0.93 eV off (root mean square). Half of the valence offsets were within 0.38 eV, but 19 missed by over 1 eV, and the worst by 3.9 eV. Sorted afterwards, those with a face that is said to be made neutral by a partly filled plane, or with a warning of a field, did no better than predicting no change, and those with a gap of over 6 eV were about 1.2 eV off. The work and the dipole are unchecked. About a fifth of the library was added after this comparison: most of its magnets, ordered alloys and semimetals, every crystal of over 24 atoms, and those with Pr, Nd or a noble gas.", "properties": {"valence offset": {"bar": "missed, with a mean error in a change of 0.92 eV, against a bar of 0.35 and 1.76 for predicting no change", "least_change_taken_as_resolved": "0.95 eV"}, "conduction offset": {"bar": "missed, with a mean error in a change of 0.70 eV, against a bar of 0.35 and 1.42 for predicting no change", "least_change_taken_as_resolved": "0.95 eV"}}}, "warnings": ["Nothing tests how far the two crystals would react in time, or whether this interface could be grown. Other faces, endings or oxygen contents can give very different values."], "caution": "Some of these results are doubtful; see the notes after them.", "substrate": {"formula": "GeO2", "space_group": "P4_2/mnm", "lattice_lengths_A": [4.4, 4.4, 2.875], "face": "(110)", "cells_in_the_ending": 1, "outer_planes_before_relaxing": "O, Ge₂O₂ at 1.2 Å, O at 2.4 Å", "on_the_relaxed_bare_face": "each element's outermost atom lies at a depth of 0.0 Å for O and 1.1 Å for Ge", "hse06_gap_eV": 3.75, "r2scan_rvv10_gap_without_spin_orbit_coupling_eV": 2.51, "spin_orbit_coupling_included": true, "bare_ionisation_energy_eV": 9.31, "bare_electron_affinity_eV": 5.56}, "film": {"formula": "MoS2", "space_group": "P6_3/mmc", "lattice_lengths_A": [3.175, 3.175, 12.402], "face": "(0001)", "cells_in_the_ending": 1, "outer_planes_before_relaxing": "S, Mo at 1.6 Å", "on_the_relaxed_bare_face": "each element's outermost atom lies at a depth of 0.0 Å for S and 1.5 Å for Mo", "note": "The lattice lengths are the unstrained crystal's, and the bare levels the strained film's.", "hse06_gap_eV": 1.45, "r2scan_rvv10_gap_without_spin_orbit_coupling_eV": 1.01, "spin_orbit_coupling_included": true, "bare_ionisation_energy_eV": 5.78, "bare_electron_affinity_eV": 4.34}, "fit": "4 cells of MoS₂(0001) on 2 of GeO₂(110), with [1-100] along [001], in 35.8 Å² and 120 atoms; the film is strained by +4.6% and −2.0% in the plane and +0.0% along its normal", "values": {"valence_offset_eV": 3.45, "conduction_offset_eV": 1.14, "work_of_separation_J_per_m2": 0.36, "shortest_distance_across_A": 3.03, "interface_dipole_eV": -0.08, "alignment": "staggered (type II), with the lower conduction edge in GeO₂ and the higher valence edge in MoS₂"}, "standard_errors": {"valence_offset_eV": 0.2, "conduction_offset_eV": 0.2, "interface_dipole_eV": 0.2}, "definitions": {"valence_offset_eV": "The film's valence edge less the substrate's.", "conduction_offset_eV": "The film's conduction edge less the substrate's.", "work_of_separation_J_per_m2": "The energy to part the interface into two relaxed slabs, with the film still strained.", "shortest_distance_across_A": "The shortest distance between an atom of the substrate and one of the film.", "interface_dipole_eV": "How far joining raises the film's levels against the substrate's, from where a common vacuum level puts them.", "standard_errors": "Rough allowances for tied endings, a field in a slab, charge in r²SCAN's bands or a semimetal's gap on the k-mesh. They aren't statistical, and leave out the method's own error."}, "search": ["the learned potential PET-MAD, with D3's dispersion, relaxed 32 placings, and has a work of separation of 0.43 J/m² for this one", "GeO₂ ends, before relaxing and in one cell of its face, in O, Ge₂O₂ at 1.2 Å, O at 2.4 Å", "MoS₂ ends, before relaxing and in one cell of its face, in S, Mo at 1.6 Å"], "other_endings": [], "bonding": "shortest distance across 3.03 Å (S–O, the film's atom first); contacts within 1.17 times their covalent radii and 0.7 Å of both atoms' shortest: none", "structure": {"cell_A": [[5.751, 0.0, 0.0], [0.0, 6.222, 0.0], [0.0, 0.0, 56.0]], "symbols": "O Ge Ge O O O O Ge Ge O O O O Ge Ge O O O O Ge Ge O O O O Ge Ge O O O O Ge Ge O O O O Ge Ge O O O O Ge Ge O O O O Ge Ge O O O O Ge Ge O O O O Ge Ge O O O O Ge Ge O O O S Mo S S Mo S S Mo S S Mo S S Mo S S Mo S S Mo S S Mo S S Mo S S Mo S S Mo S S Mo S S Mo S S Mo S S Mo S S Mo S", "substrate_atoms": 72, "positions_from_the_learned_potential_A": [[5.75, 0.0, 6.91], [5.75, 3.11, 8.3], [1.44, 6.22, 7.99], [1.44, 1.96, 8.01], [1.44, 4.26, 8.0], [0.0, 6.22, 9.35], [5.75, 3.11, 10.09], [5.75, 6.22, 11.23], [1.44, 3.11, 11.33], [1.44, 5.0, 11.28], [1.44, 1.22, 11.28], [0.0, 3.11, 12.49], [0.0, 0.0, 13.18], [0.0, 3.11, 14.39], [1.44, 0.0, 14.39], [1.44, 1.9, 14.39], [1.44, 4.32, 14.39], [0.0, 0.0, 15.6], [0.0, 3.11, 16.29], [0.0, 0.0, 17.5], [1.44, 3.11, 17.5], [1.44, 5.01, 17.5], [1.44, 1.21, 17.5], [0.0, 3.11, 18.71], [0.0, 0.0, 19.4], [5.75, 3.11, 20.65], [1.44, 6.22, 20.55], [1.44, 1.89, 20.62], [1.44, 4.33, 20.62], [0.0, 6.22, 21.8], [5.75, 3.12, 22.54], [0.0, 0.0, 23.59], [1.44, 3.11, 23.88], [1.44, 5.07, 23.88], [1.44, 1.15, 23.9], [0.0, 3.11, 24.97], [2.87, 0.0, 6.91], [2.87, 3.11, 8.3], [4.31, 6.22, 7.99], [4.31, 1.96, 8.01], [4.31, 4.26, 8.0], [2.88, 6.22, 9.35], [2.87, 3.11, 10.09], [2.87, 6.22, 11.23], [4.31, 3.11, 11.33], [4.31, 5.0, 11.28], [4.31, 1.22, 11.28], [2.88, 3.11, 12.49], [2.88, 0.0, 13.18], [2.88, 3.11, 14.39], [4.31, 0.0, 14.39], [4.31, 1.9, 14.39], [4.31, 4.32, 14.39], [2.88, 0.0, 15.6], [2.88, 3.11, 16.29], [2.88, 0.0, 17.5], [4.31, 3.11, 17.5], [4.31, 5.01, 17.5], [4.31, 1.21, 17.5], [2.88, 3.11, 18.71], [2.88, 0.0, 19.4], [2.88, 3.11, 20.65], [4.31, 0.0, 20.55], [4.31, 1.89, 20.62], [4.31, 4.34, 20.62], [2.88, 6.22, 21.8], [2.87, 3.12, 22.54], [2.88, 0.0, 23.59], [4.31, 3.12, 23.88], [4.31, 5.07, 23.91], [4.31, 1.16, 23.88], [2.88, 3.12, 24.97], [0.51, 3.88, 49.09], [1.48, 2.32, 47.54], [0.51, 3.88, 46.0], [1.49, 2.32, 42.94], [0.52, 3.88, 41.39], [1.49, 2.32, 39.85], [0.52, 3.88, 36.74], [1.49, 2.32, 35.2], [0.52, 3.88, 33.65], [1.49, 2.33, 30.61], [0.51, 3.88, 29.06], [1.49, 2.32, 27.52], [0.51, 0.77, 49.09], [1.48, 5.43, 47.54], [0.51, 0.77, 46.0], [1.49, 5.43, 42.94], [0.52, 0.77, 41.39], [1.49, 5.44, 39.85], [0.52, 0.77, 36.74], [1.49, 5.44, 35.2], [0.52, 0.77, 33.65], [1.49, 5.44, 30.6], [0.52, 0.77, 29.06], [1.49, 5.43, 27.51], [3.39, 5.43, 49.09], [4.36, 3.88, 47.54], [3.39, 5.43, 46.0], [4.37, 3.88, 42.94], [3.39, 5.43, 41.39], [4.36, 3.88, 39.85], [3.39, 5.43, 36.74], [4.36, 3.88, 35.2], [3.39, 5.43, 33.65], [4.36, 3.89, 30.61], [3.39, 5.44, 29.06], [4.36, 3.89, 27.52], [3.39, 2.32, 49.09], [4.36, 0.77, 47.54], [3.39, 2.32, 46.0], [4.37, 0.77, 42.94], [3.39, 2.32, 41.39], [4.36, 0.77, 39.85], [3.39, 2.32, 36.74], [4.36, 0.77, 35.2], [3.39, 2.32, 33.65], [4.37, 0.78, 30.6], [3.39, 2.33, 29.06], [4.36, 0.78, 27.51]], "relaxed_positions_A": [[5.75, 0.0, 6.91], [5.75, 3.11, 8.3], [1.44, 6.22, 7.99], [1.44, 1.96, 8.01], [1.44, 4.26, 8.0], [0.0, 6.22, 9.35], [5.75, 3.11, 10.09], [5.75, 6.22, 11.23], [1.44, 3.11, 11.33], [1.44, 5.0, 11.28], [1.44, 1.22, 11.28], [0.0, 3.11, 12.49], [0.0, 0.0, 13.18], [0.0, 3.11, 14.39], [1.44, 0.0, 14.39], [1.44, 1.9, 14.39], [1.44, 4.32, 14.39], [0.0, 0.0, 15.6], [0.0, 3.11, 16.29], [0.0, 0.0, 17.5], [1.44, 3.11, 17.5], [1.44, 5.01, 17.5], [1.44, 1.21, 17.5], [0.0, 3.11, 18.71], [0.0, 0.0, 19.4], [5.75, 3.11, 20.67], [1.44, 6.22, 20.57], [1.44, 1.89, 20.61], [1.44, 4.34, 20.61], [0.0, 6.22, 21.8], [5.75, 3.11, 22.53], [0.0, 0.0, 23.6], [1.44, 3.11, 23.9], [1.44, 5.06, 23.86], [1.44, 1.16, 23.88], [0.0, 3.11, 24.97], [2.87, 0.0, 6.91], [2.87, 3.11, 8.3], [4.31, 6.22, 7.99], [4.31, 1.96, 8.01], [4.31, 4.26, 8.0], [2.88, 6.22, 9.35], [2.87, 3.11, 10.09], [2.87, 6.22, 11.23], [4.31, 3.11, 11.33], [4.31, 5.0, 11.28], [4.31, 1.22, 11.28], [2.88, 3.11, 12.49], [2.88, 0.0, 13.18], [2.88, 3.11, 14.39], [4.31, 0.0, 14.39], [4.31, 1.9, 14.39], [4.31, 4.32, 14.39], [2.88, 0.0, 15.6], [2.88, 3.11, 16.29], [2.88, 0.0, 17.5], [4.31, 3.11, 17.5], [4.31, 5.01, 17.5], [4.31, 1.21, 17.5], [2.88, 3.11, 18.71], [2.88, 0.0, 19.4], [2.88, 3.11, 20.67], [4.31, 0.0, 20.57], [4.31, 1.89, 20.61], [4.31, 4.34, 20.61], [2.88, 6.22, 21.8], [2.88, 3.11, 22.53], [2.88, -0.0, 23.6], [4.32, 3.11, 23.9], [4.32, 5.07, 23.88], [4.31, 1.16, 23.86], [2.88, 3.11, 24.97], [0.46, 3.88, 49.14], [1.43, 2.32, 47.6], [0.46, 3.88, 46.05], [1.44, 2.33, 43.0], [0.47, 3.88, 41.45], [1.44, 2.33, 39.9], [0.47, 3.88, 36.8], [1.44, 2.33, 35.25], [0.47, 3.88, 33.71], [1.48, 2.32, 30.61], [0.51, 3.88, 29.06], [1.48, 2.32, 27.54], [0.46, 0.77, 49.14], [1.43, 5.43, 47.6], [0.46, 0.77, 46.05], [1.44, 5.44, 43.0], [0.47, 0.77, 41.45], [1.44, 5.44, 39.9], [0.47, 0.77, 36.8], [1.44, 5.44, 35.25], [0.47, 0.77, 33.71], [1.48, 5.43, 30.6], [0.51, 0.77, 29.07], [1.48, 5.43, 27.51], [3.34, 5.43, 49.14], [4.31, 3.88, 47.6], [3.34, 5.44, 46.05], [4.32, 3.88, 43.0], [3.34, 5.44, 41.45], [4.32, 3.88, 39.9], [3.34, 5.44, 36.8], [4.32, 3.88, 35.25], [3.34, 5.44, 33.71], [4.36, 3.88, 30.61], [3.38, 5.44, 29.07], [4.36, 3.89, 27.54], [3.34, 2.32, 49.14], [4.31, 0.77, 47.6], [3.34, 2.32, 46.05], [4.32, 0.77, 43.0], [3.34, 2.33, 41.45], [4.32, 0.77, 39.9], [3.34, 2.33, 36.8], [4.32, 0.77, 35.25], [3.34, 2.33, 33.71], [4.36, 0.77, 30.6], [3.38, 2.33, 29.06], [4.36, 0.77, 27.51]], "largest_force_eV_per_A": 0.05}, "notes_on_the_results": {"warnings": ["In r²SCAN's narrower gaps the two crystals' bands overlap, so charge that passes between them may make the offsets too small."]}, "run_times": ["structure search with the learned potential PET-MAD and D3 (120 atoms): 456 s on 16 vCPUs (AMD EPYC).", "r²SCAN+rVV10 potentials and edges of a bulk crystal in our DFT code, 2 runs (6 atoms): 4 to 5 s each on 16 vCPUs (AMD EPYC, Intel Xeon).", "HSE06 band edges of a bulk crystal in our DFT code, 2 runs (6 atoms): 5 to 6 s each on 16 vCPUs (AMD EPYC).", "r²SCAN+rVV10 relaxation of a slab in our DFT code, 3 runs (48 to 120 atoms): 46 to 297 s each on 16 vCPUs (AMD EPYC).", "r²SCAN+rVV10 single point of a slab in our DFT code, 3 runs (48 to 120 atoms): 22 to 220 s each on 16 vCPUs (AMD EPYC, Intel Xeon)."]}